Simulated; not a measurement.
{"series": "Interstitials diffusing along the coincidence interface of tetragonal MoSi2(110) with Ti-terminated TiN(111)", "what_changes": "the moving element", "about": "These values are gathered from the members' own records, and the series may have further members that aren't given here. A pair of members is compared in the methods that have both. The methods disagree on it if two put it in opposite orders, each by more than any stated margin, and it's otherwise too close to tell if one is within that margin. Signs are counted likewise. A percentage is null where the mean size is within the margin. Agreement between methods doesn't show that they're right.", "quantities": [{"quantity": "migration barrier in the easiest direction, in eV", "methods_and_checks": ["r²SCAN forms and saddles in the DFT code, from a learned potential's search, with the other methods as single points on those structures, scaled to their own lattices. They're at 0 K, with one defect in a small periodic cell. Each migration barrier counts from the lowest state in its own cell, so an interface that binds the mover can have a higher one than the crystal and still carry more. A migration barrier leaves out the cost of forming the defect. Antisites weren't sought beside a guest, while one of the host's own defects stands for any small group that was found with that atom less or more. Guests weren't tried inside the liner or cap. This sort missed its lab check, of activation energies along wires' interfaces. Differences between liners or caps were off by 0.39 eV, or 128% of their measured size. Real liners and caps are often amorphous, and ours are crystals."], "members": [{"member": "H as an interstitial", "r²SCAN": 1.06, "PBEsol": 0.99, "RPBE": 0.98}, {"member": "B as an interstitial", "r²SCAN": 2.53, "PBEsol": 2.4, "RPBE": 2.3}, {"member": "C as an interstitial", "r²SCAN": 2.22, "PBEsol": 2.09, "RPBE": 1.96}, {"member": "N as an interstitial", "r²SCAN": 1.96, "PBEsol": 1.93, "RPBE": 1.77}, {"member": "O as an interstitial", "r²SCAN": 1.72, "PBEsol": 1.57, "RPBE": 1.49}, {"member": "F as an interstitial", "r²SCAN": 1.63, "PBEsol": 1.49, "RPBE": 1.38}, {"member": "the Si interstitial", "note": "For the Si interstitial, at the interface: its highest hop along [-111] moves 4 atoms at once, by 7.1 Å in all, in a cell only 9.0 Å wide, so its barrier may depend on that width.", "r²SCAN": 1.17, "PBEsol": 1.15, "RPBE": 1.11}, {"member": "the Mo interstitial", "note": "At the interface its lowest form is Mo on Si and what that has displaced, which in r²SCAN is 0.05 eV under the lowest listed one with no antisite. For the Mo interstitial, at the interface: in this narrow cell its displaced atoms can form a row that closes on its own image, which is no lone defect. Such forms were set aside, with the hops whose proposed paths pass them, though one such form lies 1.33 eV lower in r²SCAN, at the relaxations' settings. For the Mo interstitial, at the interface: its lowest form has an atom on another element's site, and might come apart. For the Mo interstitial, at the interface: its route along [-111] passes a form with an atom on another element's site, and such routes weren't sought systematically.", "r²SCAN": 2.18, "PBEsol": 2.02, "RPBE": 1.92}], "agreement": {"margin": 0.05, "all methods": {"on_each_member's_sign": {"agree": 8, "disagree": 0}, "on_each_pair's_order": {"agree": 27, "disagree": 0, "too_close_to_tell": 1}}, "PBEsol against r²SCAN": {"on_each_member's_sign": {"agree": 8, "disagree": 0}, "on_each_pair's_order": {"agree": 27, "disagree": 0, "too_close_to_tell": 1}, "mean_difference": -0.104, "mean_absolute_difference_as_percent_of_the_mean_size": 5.7, "mean_absolute_difference_in_changes_between_members_as_percent_of_their_mean_size": 10.3}, "RPBE against r²SCAN": {"on_each_member's_sign": {"agree": 8, "disagree": 0}, "on_each_pair's_order": {"agree": 27, "disagree": 0, "too_close_to_tell": 1}, "mean_difference": -0.195, "mean_absolute_difference_as_percent_of_the_mean_size": 10.8, "mean_absolute_difference_in_changes_between_members_as_percent_of_their_mean_size": 14.2}}}, {"quantity": "segregation energy of the lowest state, in eV (negative where it's bound)", "methods_and_checks": ["r²SCAN forms and saddles in the DFT code, from a learned potential's search, with the other methods as single points on those structures, scaled to their own lattices. They're at 0 K, with one defect in a small periodic cell. Each migration barrier counts from the lowest state in its own cell, so an interface that binds the mover can have a higher one than the crystal and still carry more. A migration barrier leaves out the cost of forming the defect. Antisites weren't sought beside a guest, while one of the host's own defects stands for any small group that was found with that atom less or more. Guests weren't tried inside the liner or cap. This sort missed its lab check, of activation energies along wires' interfaces. Differences between liners or caps were off by 0.39 eV, or 128% of their measured size. Real liners and caps are often amorphous, and ours are crystals. The perfect crystal's energy, from which a segregation energy counts, is corrected to a cell of 432 sites, by a method's own change there, or else by that of r²SCAN (or RPBE, for RPBE+D4). In MoSi2 and WSi2 a defect's energy can converge slowly with the cell's size. So a weak binding's sign may differ at a lower coverage. "], "members": [{"member": "H as an interstitial", "r²SCAN": -1.34, "PBEsol": -1.26, "RPBE": -1.23}, {"member": "B as an interstitial", "r²SCAN": -1.53, "PBEsol": -1.48, "RPBE": -1.48}, {"member": "C as an interstitial", "r²SCAN": -3.68, "PBEsol": -3.47, "RPBE": -3.31}, {"member": "N as an interstitial", "r²SCAN": -3.81, "PBEsol": -3.49, "RPBE": -3.35}, {"member": "O as an interstitial", "r²SCAN": -3.87, "PBEsol": -3.58, "RPBE": -3.44}, {"member": "F as an interstitial", "r²SCAN": -4.12, "PBEsol": -4.06, "RPBE": -3.77}, {"member": "the Si interstitial", "note": "For the Si interstitial, at the interface: its highest hop along [-111] moves 4 atoms at once, by 7.1 Å in all, in a cell only 9.0 Å wide, so its barrier may depend on that width.", "r²SCAN": -1.71, "PBEsol": -1.8, "RPBE": -1.7}, {"member": "the Mo interstitial", "note": "At the interface its lowest form is Mo on Si and what that has displaced, which in r²SCAN is 0.05 eV under the lowest listed one with no antisite. For the Mo interstitial, at the interface: in this narrow cell its displaced atoms can form a row that closes on its own image, which is no lone defect. Such forms were set aside, with the hops whose proposed paths pass them, though one such form lies 1.33 eV lower in r²SCAN, at the relaxations' settings. For the Mo interstitial, at the interface: its lowest form has an atom on another element's site, and might come apart. For the Mo interstitial, at the interface: its route along [-111] passes a form with an atom on another element's site, and such routes weren't sought systematically.", "r²SCAN": -2.84, "PBEsol": -2.89, "RPBE": -2.65}], "agreement": {"margin": 0.05, "all methods": {"on_each_member's_sign": {"agree": 8, "disagree": 0}, "on_each_pair's_order": {"agree": 27, "disagree": 0, "too_close_to_tell": 1}}, "PBEsol against r²SCAN": {"on_each_member's_sign": {"agree": 8, "disagree": 0}, "on_each_pair's_order": {"agree": 27, "disagree": 0, "too_close_to_tell": 1}, "mean_difference": 0.109, "mean_absolute_difference_as_percent_of_the_mean_size": 5.0, "mean_absolute_difference_in_changes_between_members_as_percent_of_their_mean_size": 13.2}, "RPBE against r²SCAN": {"on_each_member's_sign": {"agree": 8, "disagree": 0}, "on_each_pair's_order": {"agree": 27, "disagree": 0, "too_close_to_tell": 1}, "mean_difference": 0.246, "mean_absolute_difference_as_percent_of_the_mean_size": 8.6, "mean_absolute_difference_in_changes_between_members_as_percent_of_their_mean_size": 15.6}}}, {"quantity": "migration barrier in the easiest direction less the perfect crystal's, in eV", "methods_and_checks": ["r²SCAN forms and saddles in the DFT code, from a learned potential's search, with the other methods as single points on those structures, scaled to their own lattices. They're at 0 K, with one defect in a small periodic cell. Each migration barrier counts from the lowest state in its own cell, so an interface that binds the mover can have a higher one than the crystal and still carry more. A migration barrier leaves out the cost of forming the defect. Antisites weren't sought beside a guest, while one of the host's own defects stands for any small group that was found with that atom less or more. Guests weren't tried inside the liner or cap. This sort missed its lab check, of activation energies along wires' interfaces. Differences between liners or caps were off by 0.39 eV, or 128% of their measured size. Real liners and caps are often amorphous, and ours are crystals."], "members": [{"member": "H as an interstitial", "r²SCAN": 0.7, "PBEsol": 0.56, "RPBE": 0.62}, {"member": "B as an interstitial"}, {"member": "C as an interstitial", "r²SCAN": 1.7, "PBEsol": 1.69, "RPBE": 1.6}, {"member": "N as an interstitial", "r²SCAN": 1.0, "PBEsol": 0.99, "RPBE": 0.9}, {"member": "O as an interstitial", "r²SCAN": 0.86, "PBEsol": 0.7, "RPBE": 0.68}, {"member": "F as an interstitial", "r²SCAN": 1.16, "PBEsol": 1.25, "RPBE": 1.09}, {"member": "the Si interstitial", "note": "For the Si interstitial, at the interface: its highest hop along [-111] moves 4 atoms at once, by 7.1 Å in all, in a cell only 9.0 Å wide, so its barrier may depend on that width.", "r²SCAN": 0.75, "PBEsol": 0.73, "RPBE": 0.73}, {"member": "the Mo interstitial", "note": "At the interface its lowest form is Mo on Si and what that has displaced, which in r²SCAN is 0.05 eV under the lowest listed one with no antisite. For the Mo interstitial, at the interface: in this narrow cell its displaced atoms can form a row that closes on its own image, which is no lone defect. Such forms were set aside, with the hops whose proposed paths pass them, though one such form lies 1.33 eV lower in r²SCAN, at the relaxations' settings. For the Mo interstitial, at the interface: its lowest form has an atom on another element's site, and might come apart. For the Mo interstitial, at the interface: its route along [-111] passes a form with an atom on another element's site, and such routes weren't sought systematically."}]}, {"quantity": "activation energy of that mover's dilute flux in the easiest direction less the perfect crystal's, in eV (with the segregation energy counted)", "methods_and_checks": ["r²SCAN forms and saddles in the DFT code, from a learned potential's search, with the other methods as single points on those structures, scaled to their own lattices. They're at 0 K, with one defect in a small periodic cell. Each migration barrier counts from the lowest state in its own cell, so an interface that binds the mover can have a higher one than the crystal and still carry more. A migration barrier leaves out the cost of forming the defect. Antisites weren't sought beside a guest, while one of the host's own defects stands for any small group that was found with that atom less or more. Guests weren't tried inside the liner or cap. This sort missed its lab check, of activation energies along wires' interfaces. Differences between liners or caps were off by 0.39 eV, or 128% of their measured size. Real liners and caps are often amorphous, and ours are crystals. The perfect crystal's energy, from which a segregation energy counts, is corrected to a cell of 432 sites, by a method's own change there, or else by that of r²SCAN (or RPBE, for RPBE+D4). In MoSi2 and WSi2 a defect's energy can converge slowly with the cell's size. So a weak binding's sign may differ at a lower coverage. "], "members": [{"member": "H as an interstitial", "r²SCAN": -0.65, "PBEsol": -0.69, "RPBE": -0.6}, {"member": "B as an interstitial", "r²SCAN": -1.15, "PBEsol": -1.03, "RPBE": -0.97}, {"member": "C as an interstitial", "r²SCAN": -1.98, "PBEsol": -1.77, "RPBE": -1.71}, {"member": "N as an interstitial", "r²SCAN": -2.81, "PBEsol": -2.5, "RPBE": -2.45}, {"member": "O as an interstitial", "r²SCAN": -3.01, "PBEsol": -2.88, "RPBE": -2.76}, {"member": "F as an interstitial", "r²SCAN": -2.96, "PBEsol": -2.81, "RPBE": -2.68}, {"member": "the Si interstitial", "note": "For the Si interstitial, at the interface: its highest hop along [-111] moves 4 atoms at once, by 7.1 Å in all, in a cell only 9.0 Å wide, so its barrier may depend on that width.", "r²SCAN": -0.96, "PBEsol": -1.07, "RPBE": -0.97}, {"member": "the Mo interstitial", "note": "At the interface its lowest form is Mo on Si and what that has displaced, which in r²SCAN is 0.05 eV under the lowest listed one with no antisite. For the Mo interstitial, at the interface: in this narrow cell its displaced atoms can form a row that closes on its own image, which is no lone defect. Such forms were set aside, with the hops whose proposed paths pass them, though one such form lies 1.33 eV lower in r²SCAN, at the relaxations' settings. For the Mo interstitial, at the interface: its lowest form has an atom on another element's site, and might come apart. For the Mo interstitial, at the interface: its route along [-111] passes a form with an atom on another element's site, and such routes weren't sought systematically.", "r²SCAN": -2.05, "PBEsol": -2.1, "RPBE": -1.99}], "agreement": {"margin": 0.05, "all methods": {"on_each_member's_sign": {"agree": 8, "disagree": 0}, "on_each_pair's_order": {"agree": 26, "disagree": 0, "too_close_to_tell": 2}}, "PBEsol against r²SCAN": {"on_each_member's_sign": {"agree": 8, "disagree": 0}, "on_each_pair's_order": {"agree": 26, "disagree": 0, "too_close_to_tell": 2}, "mean_difference": 0.09, "mean_absolute_difference_as_percent_of_the_mean_size": 7.2, "mean_absolute_difference_in_changes_between_members_as_percent_of_their_mean_size": 15.3}, "RPBE against r²SCAN": {"on_each_member's_sign": {"agree": 8, "disagree": 0}, "on_each_pair's_order": {"agree": 26, "disagree": 0, "too_close_to_tell": 2}, "mean_difference": 0.18, "mean_absolute_difference_as_percent_of_the_mean_size": 9.4, "mean_absolute_difference_in_changes_between_members_as_percent_of_their_mean_size": 14.1}}}]}